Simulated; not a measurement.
{"reaction": "HfI4 + SiH2Cl2 → Hf(SiHCl2)I3 + HI", "what": "Silylation in the gas: the SiHCl2 of SiH2Cl2 takes the place of I on Hf, and that leaves with its H.", "about": "One reaction of two uncharged molecules in the gas. The first is a precursor for atomic layer or chemical vapour deposition, a fragment of one or the product of its earlier exchanges, and the other a co-reactant, etchant, by-product or radical that it may meet. Such reactions run where doses overlap, and are only analogues of those on a surface. The reaction was listed by rule, so the same pair may react faster in another way, and its molecules may never have been made. Each is taken as a monomer, though some, such as BH3 and many of Al's, dimerise. Formulas show which atoms are joined, and no multiple bonds.", "method": {"program": "PySCF 2.15.1, in Gaussian basis sets with density fitting. Elements beyond Kr have scalar-relativistic core potentials, and lighter ones no relativity.", "search": "The learned potential OrbMol-v2 searched each molecule's shapes, conformers and spins. It sought the path from random guesses with the bonds half made, and by drawing the free molecules together, and followed each saddle down on both sides. Isomers of one complex are taken to interconvert freely.", "structures": "The lowest few forms of each molecule and the lowest path's saddles were relaxed in ωB97X-D3(BJ), in def2-TZVP with def2-SVP on C and H. So were that path's intermediates, and the reactants' complex and the deepest one where the potential binds them by over 34 kJ/mol, in one whole spin. That functional also gave the harmonic vibrations (by finite differences), the dipoles, the Mayer bond orders and the Hirshfeld charges, whose free atoms are spherical, spin-restricted Hartree–Fock ones.", "energies": "Single points on those structures in def2-TZVPD, with no counterpoise correction. ωB97M-V is the main method, and each molecule has the spin that is lowest in it. Open shells are unrestricted, and so is a singlet saddle, pair's complex or molecule with a partly filled d shell, where ωB97X-D3(BJ) finds that lower. Those states were tested for stability only in that functional, from which the others start. The d⁰ molecules of Cr, Ru and Os were tested too, unless a doubt says otherwise, but are taken as open shells only where all four functionals prefer that by 8 kJ/mol or more, since exact exchange favours it. Other singlet molecules are restricted and untested. r²SCAN has no exact exchange, and usually puts barriers too low. Spin–orbit coupling is left out, but for the levels of free O, OH and halogen atoms, which are from separate first-order PBE0 runs in our DFT code.", "CCSD(T)": "On restricted Hartree–Fock orbitals with a frozen core, in def2-TZVPP, plus MP2's change on going to def2-QZVPP. It isn't extrapolated to a complete basis. Transition metals' outer s and p shells, and the d shells of Ga to Br and In to I, are correlated in these valence bases with no counterpoise correction, which overbinds their saddles and complexes (by up to 26 kJ/mol, or 39%, in a few tests in MP2).", "thermal_terms": "Ideal gases at 1 bar, of rigid rotors with unscaled harmonic vibrations, each in one conformer. The entropy of modes under about 100 cm⁻¹ is damped by Grimme's formula. All the methods share these terms.", "rates": "Transition-state theory from the free reactants over each saddle, with Eckart's tunnelling. That is in series with their meeting, as hard spheres 5 Å across, and with the products' parting, by detailed balance with such a meeting (or for a single product, with its falling apart at kT/h). They're forward rates, in the limit of high pressure, with any complex in a steady state. An error of 10 kJ/mol changes one eightfold at 300 °C. The shared entropies' error can be tenfold too, and isn't in the spread."}, "known_errors": ["Against measurements on small molecules, ωB97M-V missed three of our five marks. Its reaction enthalpies are off by 7 kJ/mol on average (8%) in 27 cases with no transition metal, which passed, and by 20 (24%) in 14 with one, which missed. Its 16 rates of abstraction are off threefold on average, which passed. Its 12 other rates are off twentyfold, and their changes between like cases by 106%, which missed. The worst are its only two of transition metals: Ti(NMe2)4 with NH3 is ten million times too slow, for no known reason, and Fe(CO)4 with H2, which changes spin, 20,000 times too fast. Its 20 activation energies are off by 7 kJ/mol (42%), which missed. In that order CCSD(T), which lacks that Ti case, is off by 6%, 16%, elevenfold, eightfold and 21%. Four more cases have no calculated rate. Nearly all the rates are of silanes and germanes, and none is of Mo, W, Ru, Rh or Ir, nor of an exchange between centres, a silylation, an addition to an oxo or a transfer of O.", "In 47 random cases with a rate, most of them small, a separate search from other random starts gave one over ten times higher in 1 (2%), by 300,000 times, and over ten times lower in 2.", "DFT refines only the potential's lowest saddle for a stage, unless that fails. "], "molecules": {"HfI4": {"spin": "singlet", "reacting_bonds": ["Hf–I 2.64 Å, order 1.26"], "charges_e": ["Hf +0.39"], "dipole_D": 0.0, "symmetry_number": 12}, "SiH2Cl2": {"spin": "singlet", "reacting_bonds": ["H–Si 1.47 Å, order 0.94"], "dipole_D": 1.23, "symmetry_number": 2}, "Hf(SiHCl2)I3": {"spin": "singlet", "reacting_bonds": ["Hf–Si 2.64 Å, order 0.80"], "charges_e": ["Hf +0.35"], "dipole_D": 1.68, "symmetry_number": 1}, "HI": {"spin": "singlet", "reacting_bonds": ["H–I 1.61 Å, order 0.99"], "dipole_D": 0.51, "symmetry_number": 1}}, "reaction_enthalpy_at_298_K_kJ_mol": {"ωB97M-V": 174.0, "PW6B95-D3(BJ)": 171.5, "PBE0-D3(BJ)": 170.6, "r²SCAN-D4": 179.8, "CCSD(T)": 182.1, "range": "11.5 kJ/mol, 7% of their mean size", "signs": "agree"}, "of_which_zero_point_kJ_mol": -9.0, "reaction_entropy_at_298_K_J_mol_K": 6.9, "ωB97M-V_reaction_free_energy_at_1_bar_kJ_mol": {"100 °C": 171.8, "200 °C": 171.5, "300 °C": 171.1, "400 °C": 170.6}, "paths": [{"whole_spin": "singlet", "tries": 192, "path": "The lowest found. A lower one may exist.", "stages": [{"saddle_between": "the reactants' complex and the products' complex, by descents in DFT", "imaginary_mode_cm-1": "404i", "enthalpy_over_the_free_reactants_at_298_K_kJ_mol": {"ωB97M-V": 174.6, "PW6B95-D3(BJ)": 155.6, "PBE0-D3(BJ)": 158.6, "r²SCAN-D4": 176.4, "CCSD(T)": 175.9, "range": "20.8 kJ/mol, 12% of their mean size", "signs": "agree"}, "of_which_zero_point_kJ_mol": -6.5, "entropy_at_298_K_J_mol_K": -157.5, "parting": ["Hf–I 2.99 Å, order 0.49", "H–Si 2.27 Å, order 0.08"], "forming": ["Hf–Si 2.71 Å, order 0.69", "H–I 1.67 Å, order 0.77"], "other_bonds_between_the_two": ["Hf–Cl 2.69 Å, order 0.43"], "charge_on_the_first_reactants_atoms_e": 0.01, "structure_Å": "Hf 0.00 0.00 0.00; I 0.28 -2.63 0.28; I 0.79 0.53 -2.51; I 1.85 0.78 1.74; I -1.15 2.75 0.23; Cl -3.84 0.61 2.00; Si -2.32 -0.58 1.27; H -1.42 1.50 1.30; H -2.75 -1.95 1.62; Cl -2.49 -0.48 -0.89"}], "lowest_complexes_found": [{"what": "the products' complex", "enthalpy_over_the_free_reactants_at_298_K_kJ_mol": {"ωB97M-V": 146.7, "PW6B95-D3(BJ)": 135.6, "PBE0-D3(BJ)": 141.6, "r²SCAN-D4": 163.5, "range": "27.9 kJ/mol, 19% of their mean size", "signs": "agree"}, "entropy_at_298_K_J_mol_K": -146.4, "parting": ["Hf–I 3.02 Å, order 0.44", "H–Si 4.83 Å, order 0.00"], "forming": ["Hf–Si 2.65 Å, order 0.78", "H–I 1.61 Å, order 0.95"], "other_bonds_between_the_two": ["Hf–Cl 2.71 Å, order 0.41"], "charge_on_the_first_reactants_atoms_e": 0.01}]}], "rates": {"°C": [100, 200, 300, 400], "log10_rate_constant_cm3_per_molecule_and_s": {"ωB97M-V": [-39.2, -33.9, -30.4, -28.0], "PW6B95-D3(BJ)": [-36.5, -31.8, -28.7, -26.5], "PBE0-D3(BJ)": [-36.9, -32.1, -29.0, -26.7], "r²SCAN-D4": [-39.4, -34.1, -30.6, -28.1], "CCSD(T)": [-39.4, -34.0, -30.5, -28.1], "range": [2.9, 2.3, 1.9, 1.6]}, "ωB97M-V_log10_chance_per_collision": [-29.5, -24.3, -20.9, -18.5], "ωB97M-V_limited_at_300_°C_by": "a saddle", "ωB97M-V_tunnelling_factor_at_the_highest_saddle": [1.1, 1.0, 1.0, 1.0]}, "notes_on_the_results": {"doubts": ["In the product an atom bridges the metal and a Si (Si–Cl 2.19 Å, order 0.84), which its formula doesn't show."]}, "run_times": ["search over shapes, conformers and spins, with the learned potential OrbMol-v2, 4 runs (2 to 8 atoms): 7 to 21 s each on 4 vCPUs (AMD EPYC, Intel Xeon).", "ωB97X-D3(BJ) relaxations and vibrations, and single points in four functionals, in PySCF (5 atoms): 308 s on 8 vCPUs (AMD EPYC).", "ωB97X-D3(BJ) relaxations and vibrations, and single points in four functionals, in PySCF, 2 runs (2 to 5 atoms): 11 to 66 s each on 4 vCPUs (AMD EPYC).", "ωB97X-D3(BJ) relaxations and vibrations, and single points in four functionals, in PySCF (8 atoms): 1,886 s on 16 vCPUs (AMD EPYC).", "search for a reaction's path, with the learned potential OrbMol-v2, 2 runs (10 atoms): 223 to 391 s each on 16 vCPUs (AMD EPYC).", "ωB97X-D3(BJ) saddle search and vibrations, and single points in four functionals, in PySCF (10 atoms): 3,507 s on 16 vCPUs (AMD EPYC).", "ωB97X-D3(BJ) relaxation of a complex, its vibrations, and single points in four functionals, in PySCF (10 atoms): 2,197 s on 16 vCPUs (Intel Xeon).", "CCSD(T) in a triple-zeta basis, and MP2 in that and a quadruple-zeta one, in PySCF, 2 runs (8 to 10 atoms): 3,712 to 10,373 s each on 32 vCPUs (AMD EPYC).", "CCSD(T) in a triple-zeta basis, and MP2 in that and a quadruple-zeta one, in PySCF (5 atoms): 1,367 s on 16 vCPUs (AMD EPYC).", "CCSD(T) in a triple-zeta basis, and MP2 in that and a quadruple-zeta one, in PySCF, 2 runs (2 to 5 atoms): 5 to 63 s each on 4 vCPUs (AMD EPYC)."]}